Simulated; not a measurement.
{"property": "nucleation of a metal on a surface: a small cluster, flat against heaped", "metal": "Mn", "atoms": 4, "substrate": "α-cristobalite SiO₂(101) with 2.4 OSiMe₃ and 2.4 OH per nm²", "series": ["Mn clusters on α-cristobalite SiO₂(101) with 2.4 OSiMe₃ and 2.4 OH per nm², by the number of atoms", "Clusters of 4 atoms on α-cristobalite SiO₂(101) with 2.4 OSiMe₃ and 2.4 OH per nm², by the metal", "Clusters of 4 Mn atoms, by the substrate"], "slab": "The slab was cut from the bulk crystal, with two sheets of tetrahedra. Its lowest layers are held at the bulk's places, and their cut bonds are capped with H. Its top was annealed with the learned potential PET-MAD-S 1.6, and r²SCAN+rVV10 then chose among several forms. SiMe₃ took the place of H in half of the silanols. Its cell has 160 atoms. The groups are crowded, and this is one of several ways to place them.", "method": "Plane-wave PAW DFT, with a dipole correction, a 2×2 k-mesh and 0.03 eV of Gaussian smearing, from which the energies are extrapolated to none. r²SCAN+rVV10 (cutoff 570 eV) chose the structures. PBEsol (510 eV) and rev-vdW-DF2 (510 eV) relaxed those again wherever they give a value, with no wider search. All are on r²SCAN+rVV10's lattice. HSE06+D3(BJ) (510 eV) gives single points on r²SCAN+rVV10's structures. In the DFT code each final energy had a search for lower electronic states with collinear spins, which doesn't try every magnetic order. There is no spin–orbit, zero-point or thermal term, and no vibrations were calculated. The free atom is in each method's lowest state, which needn't be the real atom's.", "search": "The learned potentials PET-MAD-S v1.6.0 and PET-OMat-S v1.0.0 (with D3) and a third one relaxed 578 random, grown and altered starts, some of them as deep as the lone adatom, and any that split or came within 4.3 Å of its periodic image was dropped. r²SCAN+rVV10 at 450 eV on a 1×1 k-mesh shifted off Γ began to relax 46 of their low structures, and went on with 18, of which 5 had the full settings. A potential also chose some of the relaxations' steps, but every structure here ends on DFT's own forces (at most 0.06 eV/Å, or 0.08 in the other relaxed methods).", "definitions": "A cluster is heaped if an atom sits on top of others, or stands over 1.2 Å above one and clearly further from the slab, so an upright one counts. Any other is called flat, and can be tilted, puckered or even three-dimensional. Either may be a saddle. One under which a bond of the slab has parted counts apart, as reacted. Reactions, alloying and defects weren't searched for. But for their difference, the energies are of the lower of flat and heaped, and a positive binding is a gain.", "known_errors": "This method missed our own marks against measurements. In r²SCAN+rVV10, dimers' binding on metals had a median error of 47% (0.09 eV; always guessing the measured median gives 34%), too strong in 6 of 14, with the right sign in 10 of 11 changes over 0.1 eV. Lone atoms' binding, nearly all on metals, had a median error of 26% (0.53 eV; always guessing the measured median gives 15%), too strong in 21 of 26, with the right sign in 48 of 62 changes over 0.1 eV. Whether the flat cluster of six is the lower gave the observed wetting in 50 of 59 pairs, and wrongly said 'wets' in 9 and 'does not wet' in 0, while guessing that metals alone are wetted gets 50. No nitride, silica or passivated face was among these. A search of twice the effort from another seed, on 25 random pairs of this sort, ended over 0.1 eV lower for 8 of 129 structures and as much higher for 1 (by at most 1.2 eV, or 11% of that one's binding against free atoms). It found 6 forms that the first hadn't, and missed 3. With a denser mesh (and a metal one layer thicker) or a wider sheet, the binding per atom of 12 clusters of four against free atoms moved by at most 0.09 eV (2%). Heaped less flat moved by at most 0.11 eV (10% of its mean size), but for one case whose new search missed the lowest heap, by 2.0 eV.", "doubts": ["Some of these results are doubtful; see the notes after them."], "note": "Its flat form's atoms differ in height by 2.3 Å, so that form isn't a level layer. Its heaped form reaches 2.2 Å deeper than the flat one, into the surface or a hollow of it, and so isn't a mound on top.", "energies_eV": {"heaped less flat, for the whole cluster (positive if flat is lower)": {"r²SCAN+rVV10": -1.84, "HSE06+D3(BJ)": -1.47}, "binding per atom, against lone adatoms": {"r²SCAN+rVV10": 0.86, "PBEsol": 1.15, "rev-vdW-DF2": 0.91, "HSE06+D3(BJ)": 0.38}, "binding of the last atom, against a lone adatom": {"r²SCAN+rVV10": 1.61, "PBEsol": 1.9, "rev-vdW-DF2": 1.61}, "binding per atom, against free atoms": {"r²SCAN+rVV10": 1.2, "PBEsol": 1.47, "rev-vdW-DF2": 1.2, "HSE06+D3(BJ)": 0.89}, "binding against two clusters, of 2 and 2 atoms": {"r²SCAN+rVV10": 2.17, "PBEsol": 2.93, "rev-vdW-DF2": 2.4, "HSE06+D3(BJ)": 2.0}}, "agreement_on_the_sign": {"heaped less flat, for the whole cluster (positive if flat is lower)": "all 2 methods agree", "binding per atom, against lone adatoms": "all 4 methods agree"}, "changes_of_form": ["In PBEsol the flat cluster became heaped.", "In rev-vdW-DF2 the flat cluster became heaped.", "Of the flat structures that r²SCAN+rVV10 followed, 16 became heaped. So the one that is given may be barely stable, or a saddle.", "The methods' values for the heaped cluster are of unlike magnetic states, whose atoms' moments sum to 19.5 μB in r²SCAN+rVV10, 9.7 μB in PBEsol, 9.7 μB in rev-vdW-DF2 and 19.6 μB in HSE06+D3(BJ)."], "reacted_over_the_lowest_intact_in_r²SCAN+rVV10_eV": -1.78, "structures_in_r²SCAN+rVV10": {"surface_cell_ang": [[12.86, 0.0], [-2.05, 12.69]], "flat": {"shape": "planar", "raised_atoms": 0, "distances_between_neighbours_ang": [2.73, 2.75, 2.76, 2.76], "each_atom's_nearest_in_the_slab_ang": ["H 3.03, H 3.09", "H 2.98, H 3.18, H 3.33, H 3.36", "H 2.71, H 3.12", "H 3.13, H 3.53, H 3.56"], "heights_over_the_clean_slab's_highest_atom_but_H_ang": [2.01, 1.16, 2.69, 3.44], "largest_move_of_a_slab_atom_but_H_ang": 0.12, "bader_charge_e": 0.14, "atoms'_Hirshfeld_moments_muB": [4.9, 4.9, 4.6, -4.6], "moment_of_the_cell_muB": 10.0, "highest_filled_and_lowest_empty_level_on_the_mesh_from_the_vacuum_eV": [-3.58, -2.88], "binding_within_the_cluster_lifted_off_and_frozen_eV": 2.52, "binding_of_that_frozen_cluster_to_the_slab_eV": 0.46, "distance_to_its_periodic_image_ang": 8.3, "atoms_from_its_middle_ang": ["Mn 0.53 -2.20 -0.31", "Mn -1.78 -1.01 -1.16", "Mn 0.03 0.42 0.36", "Mn 1.22 2.79 1.12"], "nearest_slab_atoms_ang": ["H 1.93 1.13 -1.44", "H -3.08 -2.43 -3.44", "H 2.24 -0.47 -2.12", "H -0.82 -3.97 -2.45", "H 0.82 0.44 -2.65", "H -1.32 1.78 -2.62", "C 1.87 0.53 -2.35", "H -1.29 3.01 -1.36"]}, "heaped": {"shape": "three-dimensional", "raised_atoms": 2, "distances_between_neighbours_ang": [2.7, 2.72, 2.73, 2.75, 2.76, 2.78], "each_atom's_nearest_in_the_slab_ang": ["O 2.31, H 2.65", "H 2.86, H 3.16, H 3.23", "H 2.93, H 3.16", "H 2.82, H 2.90"], "heights_over_the_clean_slab's_highest_atom_but_H_ang": [-1.09, -0.46, 1.24, 1.03], "largest_move_of_a_slab_atom_but_H_ang": 1.4, "bader_charge_e": 0.24, "atoms'_Hirshfeld_moments_muB": [4.8, 4.8, 5.0, 4.9], "moment_of_the_cell_muB": 20.0, "highest_filled_and_lowest_empty_level_on_the_mesh_from_the_vacuum_eV": [-4.05, -2.92], "binding_within_the_cluster_lifted_off_and_frozen_eV": 4.28, "binding_of_that_frozen_cluster_to_the_slab_eV": 0.54, "distance_to_its_periodic_image_ang": 10.5, "atoms_from_its_middle_ang": ["Mn 1.01 -0.53 -1.27", "Mn -1.43 0.56 -0.64", "Mn -0.32 -1.25 1.06", "Mn 0.74 1.22 0.85"], "nearest_slab_atoms_ang": ["O 1.07 0.13 -3.49", "H 0.68 1.01 -3.41", "H 2.28 3.37 -0.15", "H -0.98 3.36 -0.99", "H 3.39 1.38 -0.33", "H -1.54 -2.61 -1.23", "H 0.13 -4.33 0.53", "H -3.63 -1.65 -0.12", "H -0.73 -2.90 -2.76"]}, "reacted": {"shape": "three-dimensional", "distances_between_neighbours_ang": [2.55, 2.6, 2.78, 2.8, 2.82], "each_atom's_nearest_in_the_slab_ang": ["O 2.27, H 2.60", "O 2.02, O 2.26", "H 1.75", "H 1.89, O 2.15"], "heights_over_the_clean_slab's_highest_atom_but_H_ang": [-1.78, -2.2, -0.18, -1.52], "slab_bonds_parted": {"H–O": 1}, "largest_move_of_a_slab_atom_but_H_ang": 1.12, "bader_charge_e": 1.63, "atoms'_Hirshfeld_moments_muB": [4.7, 4.3, -4.7, 5.0], "moment_of_the_cell_muB": 10.0, "highest_filled_and_lowest_empty_level_on_the_mesh_from_the_vacuum_eV": [-3.27, -2.32], "distance_to_its_periodic_image_ang": 9.2, "atoms_from_its_middle_ang": ["Mn -2.12 0.78 -0.36", "Mn 0.63 0.96 -0.78", "Mn -0.34 -0.26 1.24", "Mn 1.83 -1.48 -0.10"], "nearest_slab_atoms_ang": ["H 0.32 -1.86 0.96", "O 1.17 -0.59 -1.95", "O 1.07 3.12 -1.31", "O -2.78 2.34 -1.88", "H -1.23 3.02 0.64", "H -3.15 3.20 -1.66", "O -1.86 0.49 -3.35", "H 3.27 0.80 1.39", "H -1.46 -3.03 0.28", "H 1.50 2.51 1.81", "H 4.06 -3.17 -1.61", "H -5.25 1.52 -0.69", "H 1.57 -4.71 0.12", "Si 0.86 4.13 0.06", "Si -2.68 1.86 -3.46", "O 1.34 2.25 -3.79", "Si 1.10 -1.24 -3.40", "H -0.74 -3.34 -1.29"]}}, "states_in_HSE06+D3(BJ)": {"flat": {"moment_of_the_cell_muB": 10.0, "highest_filled_and_lowest_empty_level_on_the_mesh_from_the_vacuum_eV": [-3.66, -2.3]}, "heaped": {"moment_of_the_cell_muB": 20.0, "highest_filled_and_lowest_empty_level_on_the_mesh_from_the_vacuum_eV": [-4.14, -2.45]}, "clean slab": {"band_edges_from_the_vacuum_on_a_2x2_mesh_through_Gamma_eV": [-7.51, -0.78]}, "D3's_part_of_heaped_less_flat_which_can_jump_with_coordination_eV": -0.44}, "lone_adatom": {"binding_against_the_free_atom_eV": {"r²SCAN+rVV10": 0.34, "PBEsol": 0.32, "rev-vdW-DF2": 0.29, "HSE06+D3(BJ)": 0.51}, "in_r²SCAN+rVV10": {"each_atom's_nearest_in_the_slab_ang": ["O 2.36, H 2.71, H 2.71"], "heights_over_the_clean_slab's_highest_atom_but_H_ang": [-1.77], "largest_move_of_a_slab_atom_but_H_ang": 0.23, "bader_charge_e": 0.21, "atoms'_Hirshfeld_moments_muB": [5.0], "moment_of_the_cell_muB": 5.0, "highest_filled_and_lowest_empty_level_on_the_mesh_from_the_vacuum_eV": [-3.52, -1.86]}}, "free_atom's_unpaired_electrons": {"r²SCAN+rVV10": 5.0, "PBEsol": 5.0, "rev-vdW-DF2": 5.0, "HSE06+D3(BJ)": 5.0}, "clean_slab_in_r²SCAN+rVV10": {"band_edges_from_the_vacuum_on_a_2x2_mesh_through_Gamma_eV": [-6.86, -0.93]}, "other_runs": "Those of the lone adatom, the clean slab and the other references are in this pair's record of two atoms, and each smaller cluster's in its own.", "notes_on_the_results": {"doubts": ["The lone adatom lies 1.8 Å below the slab's highest atom but H, and so in the surface or a hollow of it.", "Under the heaped cluster of 3, a slab atom over 4.5 Å away moved by 0.8 Å, so its energy may include a change of the surface itself.", "An atom of the heaped cluster of 3 lies 1.8 Å below the slab's highest atom but H, and so in the surface or a hollow of it.", "Under the heaped cluster, a slab atom over 4.5 Å away moved by 1.2 Å, so its energy may include a change of the surface itself.", "An atom of the heaped cluster lies 1.1 Å below the slab's highest atom but H, and so in the surface or a hollow of it.", "In r²SCAN+rVV10 the lone adatom has sunk into the surface, while 2 of the 4 atoms of the cluster that the energies use lie over 1.5 Å higher. So its bindings against lone adatoms include the cost of bringing those up, and don't say how atoms bind when they meet on top of the surface.", "With 2, 3 and 4 Mn a reacted structure lies lower in r²SCAN+rVV10, so the intact ones that the energies use are only metastable."]}, "run_times": ["relaxations with a learned potential, and not DFT, 5 runs (164 atoms): 1 to 29 s each on one shared H100.", "search for a cluster's structures on the learned potential PET-MAD-S v1.6.0 (164 atoms): 2,801 s on 8 vCPUs (AMD EPYC).", "search for a cluster's structures on the learned potential PET-OMat-S v1.0.0 (164 atoms): 2,172 s on 8 vCPUs (AMD EPYC).", "r²SCAN+rVV10 points of a first look at a cluster, in the DFT code, 5 runs (164 atoms): 15 to 20 s each on one H100.", "r²SCAN+rVV10 points of a first look at a cluster (first steps chosen on PET-MAD-S v1.6.0, corrected to them), in the DFT code, 19 runs (164 atoms): 26 to 45 s each on one H100.", "r²SCAN+rVV10 points of a first look at a cluster (first steps chosen on PET-OMat-S v1.0.0, corrected to them), in the DFT code, 22 runs (164 atoms): 25 to 52 s each on one H100.", "r²SCAN+rVV10 points that relax a cluster (first steps chosen on PET-OMat-S v1.0.0, corrected to them), in the DFT code, 13 runs (164 atoms): 35 to 102 s each on one H100.", "r²SCAN+rVV10 points that relax a cluster, in the DFT code, 5 runs (164 atoms): 15 to 26 s each on one H100.", "r²SCAN+rVV10 points that relax a cluster, with the search for lower states, in the DFT code, 4 runs (164 atoms): 64 to 135 s each on one H100.", "r²SCAN+rVV10 points that relax a cluster, with the search for lower states (first steps chosen on PET-OMat-S v1.0.0, corrected to them), in the DFT code, 2 runs (164 atoms): 68 to 80 s each on one H100.", "search for a cluster's structures at the lone adatom's depth, on the learned potential PET-MAD-S v1.6.0, 3 runs (164 atoms): 695 to 752 s each on 16 vCPUs (AMD EPYC).", "search for a cluster's structures at the lone adatom's depth, on the learned potential PET-OMat-S v1.0.0, 3 runs (164 atoms): 369 to 582 s each on 16 vCPUs (AMD EPYC, Intel Xeon).", "PBEsol points that relax a cluster, with the search for lower states, in the DFT code, 4 runs (164 atoms): 52 to 108 s each on one H100.", "rev-vdW-DF2 points that relax a cluster, with the search for lower states, in the DFT code, 3 runs (164 atoms): 29 to 90 s each on one H100.", "HSE06+D3(BJ) single point of a cluster on its slab, with the search for lower states, in the DFT code, 2 runs (164 atoms): 111 to 126 s each on one H100.", "r²SCAN+rVV10 single points of a cluster lifted off its slab, with the search for lower states, in the DFT code, 2 runs (4 atoms): 11 to 19 s each on one H100."]}